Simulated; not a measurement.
{"formula": "Y2MnRh3", "space_group": "R-3m", "property": "altermagnetism and spin splitting", "method": {"name": "r²SCAN", "program": "dft", "known_error": "Its classing of a given order agreed with a second analysis for all 137 antiferromagnets in our tests, so it is as sure as the calculated order and structure."}, "notes": ["The remaining notes are on the crystal's structure and ground state.", "r²SCAN can give a metal moments that are too large, or that the real one lacks, and can choose the wrong order."], "caution": "The crystal's structure or ground state is in some doubt; see the notes after the results.", "values": {"is_altermagnet": false, "largest_spin_moment_within_a_sphere_μB": 3.63}, "structure": {"cell": {"a": 5.529, "c": 12.098}, "sites": [["Y", "6c", 0, 0, 0.371], ["Mn", "3a", 0, 0, 0], ["Rh", "9d", 0.5, 0, 0.5]], "relaxed_in": "r²SCAN", "starting_structure": "a guess, made by putting other elements into another crystal's structure, and relaxing or resizing it with learned potentials"}, "ground_state": {"method": "r²SCAN", "program": "dft", "energy_above_hull_meV_per_atom": 0, "magnetic_order": "antiferromagnetic"}, "notes_on_the_results": {"notes": ["In the calculated order, spins are opposed in 1/3 of the Mn–Mn pairs at 5.14 Å and in 2/3 at 5.53 Å. The real crystal's pattern can be another.", "It isn't an altermagnet, since a translation takes one spin's atoms to the other's, which makes the two spins' bands the same at every k-point. None of the orders that were searched is one.", "The remaining notes are on the crystal's structure and ground state.", "In its magnetic order, a distortion strains the crystal by up to 0.4%, which is averaged out in the structure that is given."]}}